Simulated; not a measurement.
{"formula": "W2Mo9", "space_group": "C2/m", "property": "orbital make-up of the electronic states", "method": {"name": "r²SCAN, with Löwdin's projections of the states", "program": "our DFT code", "known_error": "In our tests on 61 crystals, our DFT code and VASP agreed within 0.05 eV on a centre and 1 point on a share nine times in ten, but another choice of orbitals often changes a share by 10 to 60% of itself, and typically moves a centre by 0.1 eV, or by 0.3 for an early metal's d and 0.7 for a metal's p."}, "notes": ["Our DFT code projects the states on free atoms' orbitals, made orthogonal by Löwdin's method, and our own script averages over energy, so counts and shares are approximate.", "A shell's centre is the mean energy of the middle 80% of its filled states, over all its element's atoms, and its marks are the means around their 10% and 90% points. Its count includes its share of the bonds, so a formally empty shell has one too.", "Energies are from the Fermi level, and states are counted down to −17 eV. A shell may have gaps between its marks, so its centre is a mean and needn't be a level. Weight in a distant band can pull a mark far out, and the centre too.", "Densities of states are of both spins, and are converged to about 5%, except beside narrow peaks and in dips. Those at the Fermi level are averaged over about 0.1 eV, so beside a steep edge they take in its tail.", "The rest of the states lies in shells that aren't named, such as most elements' outer s, or in no orbital, as between the atoms. Most metals' empty p shells aren't projected on, so their neighbours' counts and shares take in part of that weight.", "These states are calculated without spin–orbit coupling, which would split W 5d."], "values": {"filled_shells": {"W 5d": {"electrons_per_atom": 4.8, "centre_eV": -3.12, "lower_mark_eV": -5.0, "upper_mark_eV": -1.2}, "Mo 4d": {"electrons_per_atom": 5.2, "centre_eV": -3.02, "lower_mark_eV": -4.9, "upper_mark_eV": -1.2}}, "states_at_the_fermi_level_per_eV_per_atom": 0.52, "mean_states_per_eV_per_atom_in_ranges_from_the_fermi_level": {"−1.5 to 0 eV": 0.54, "−0.3 to 0 eV": 0.48, "0 to 0.3 eV": 0.62, "0 to 1.5 eV": 0.9}, "shares_at_the_fermi_level_percent": {"Mo 4d": 74, "W 5d": 13, "the rest": 13}, "states_at_the_fermi_level_per_eV_per_atom_of_its_element": {"W 5d": 0.38, "Mo 4d": 0.47}}, "structure": {"cell": {"a": 9.974, "b": 3.155, "c": 11.366, "beta": 105.26}, "sites": [["W", "4i", 0.091, 0, 0.6365], ["Mo", "2a", 0, 0, 0], ["Mo", "4i", 0.1816, 0, 0.2725], ["Mo", "4i", 0.273, 0, 0.9093], ["Mo", "4i", 0.3637, 0, 0.5457], ["Mo", "4i", 0.4543, 0, 0.1816]], "relaxed_in": "r²SCAN", "starting_structure": "a guess, made by putting other elements into another crystal's structure, and relaxing or resizing it with learned potentials"}, "ground_state": {"method": "r²SCAN", "program": "our DFT code", "energy_above_hull_meV_per_atom": 2, "magnetic_order": "none"}, "notes_on_the_results": {"notes": ["Within 1.5 eV of the Fermi level the density of states, per eV and atom and averaged over about 0.1 eV, is highest (1.19) at the upper end of that range. Within 1.5 eV of the Fermi level it is lowest (0.45) at −0.50 eV."]}, "run_times": {"this_property": ["Our DFT code, r²SCAN single point with density of states (11 atoms, 12×12×12 k-mesh, 22×22×22 k-mesh for the density of states): 3.7 min on 16 vCPUs (AMD EPYC)."]}}